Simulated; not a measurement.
{"property": "nucleation of a metal on a surface: a small cluster, flat against heaped", "metal": "Bi", "atoms": 3, "substrate": "Si(111), with one H on each top Si atom", "series": ["Bi clusters on Si(111), with one H on each top Si atom, by the number of atoms", "Clusters of 3 atoms on Si(111), with one H on each top Si atom, by the metal", "Clusters of 3 Bi atoms, by the substrate"], "slab": "The slab was cut from the bulk crystal, with 3 bilayers and an H-capped back. The lowest bilayer and its H are held. Its cell has 72 atoms.", "method": "Plane-wave PAW DFT, with a dipole correction, a 2×2 k-mesh and 0.03 eV of Gaussian smearing, from which the energies are extrapolated to none. r²SCAN+rVV10 (cutoff 510 eV) chose the structures. PBEsol (510 eV) and rev-vdW-DF2 (510 eV) relaxed those again wherever they give a value, with no wider search. All are on r²SCAN+rVV10's lattice. In the DFT code each final energy had a search for lower electronic states with collinear spins, which doesn't try every magnetic order. There is no spin–orbit, zero-point or thermal term, and no vibrations were calculated. The free atom is in each method's lowest state, which needn't be the real atom's.", "search": "The learned potentials PET-MAD-S v1.6.0 and PET-OMat-S v1.0.0 (with D3) and a third one relaxed 370 random, grown and altered starts, and any that split or came within 4.3 Å of its periodic image was dropped. r²SCAN+rVV10 at 450 eV on a 1×1 k-mesh shifted off Γ began to relax 15 of their low structures, and went on with 8, of which 4 had the full settings. A potential also chose some of the relaxations' steps, but every structure here ends on DFT's own forces (at most 0.06 eV/Å, or 0.08 in the other relaxed methods).", "definitions": "A cluster is heaped if an atom sits on top of others, or stands over 1.2 Å above one and clearly further from the slab, so an upright one counts. Any other is called flat, and can be tilted, puckered or even three-dimensional. Either may be a saddle. One under which a bond of the slab has parted counts apart, as reacted. Reactions, alloying and defects weren't searched for. But for their difference, the energies are of the lower of flat and heaped, and a positive binding is a gain.", "known_errors": "This method missed our own marks against measurements. In r²SCAN+rVV10, dimers' binding on metals had a median error of 47% (0.09 eV; always guessing the measured median gives 34%), too strong in 6 of 14, with the right sign in 10 of 11 changes over 0.1 eV. Lone atoms' binding, nearly all on metals, had a median error of 26% (0.53 eV; always guessing the measured median gives 15%), too strong in 21 of 26, with the right sign in 48 of 62 changes over 0.1 eV. Whether the flat cluster of six is the lower gave the observed wetting in 50 of 59 pairs, and wrongly said 'wets' in 9 and 'does not wet' in 0, while guessing that metals alone are wetted gets 50. No nitride, silica or passivated face was among these. A search of twice the effort from another seed, on 25 random pairs of this sort, ended over 0.1 eV lower for 8 of 129 structures and as much higher for 1 (by at most 1.2 eV, or 11% of that one's binding against free atoms). It found 6 forms that the first hadn't, and missed 3. With a denser mesh (and a metal one layer thicker) or a wider sheet, the binding per atom of 12 clusters of four against free atoms moved by at most 0.09 eV (2%). Heaped less flat moved by at most 0.11 eV (10% of its mean size), but for one case whose new search missed the lowest heap, by 2.0 eV.", "doubts": ["Some of these results are doubtful; see the notes after them."], "energies_eV": {"heaped less flat, for the whole cluster (positive if flat is lower)": {"r²SCAN+rVV10": 0.03, "PBEsol": 0.04, "rev-vdW-DF2": 0.04}, "binding per atom, against lone adatoms": {"r²SCAN+rVV10": 1.43, "PBEsol": 1.78, "rev-vdW-DF2": 1.68}, "binding of the last atom, against a lone adatom": {"r²SCAN+rVV10": 2.15, "PBEsol": 2.45, "rev-vdW-DF2": 2.23}, "binding per atom, against free atoms": {"r²SCAN+rVV10": 1.61, "PBEsol": 1.93, "rev-vdW-DF2": 1.89}}, "agreement_on_the_sign": {"heaped less flat, for the whole cluster (positive if flat is lower)": "too close to tell, as a value is within 0.05 eV of zero", "binding per atom, against lone adatoms": "all 3 methods agree"}, "structures_in_r²SCAN+rVV10": {"surface_cell_ang": [[11.53, 0.0], [-5.77, 9.99]], "flat": {"shape": "planar", "raised_atoms": 0, "distances_between_neighbours_ang": [2.86, 2.87, 3.01], "each_atom's_nearest_in_the_slab_ang": ["H 2.99, H 3.41", "H 2.98", "H 2.97"], "heights_over_the_clean_slab's_highest_atom_but_H_ang": [3.89, 4.11, 4.17], "largest_move_of_a_slab_atom_but_H_ang": 0.02, "bader_charge_e": 0.1, "atoms'_Hirshfeld_moments_muB": [0.6, 0.7, -0.4], "moment_of_the_cell_muB": 1.0, "highest_filled_and_lowest_empty_level_on_the_mesh_from_the_vacuum_eV": [-4.52, -3.64], "binding_within_the_cluster_lifted_off_and_frozen_eV": 4.39, "binding_of_that_frozen_cluster_to_the_slab_eV": 0.43, "distance_to_its_periodic_image_ang": 8.8, "atoms_from_its_middle_ang": ["Bi 1.68 0.27 -0.17", "Bi -1.16 1.26 0.05", "Bi -0.52 -1.53 0.11"], "nearest_slab_atoms_ang": ["H -1.69 -2.08 -2.56", "H 0.25 1.33 -2.57", "H 2.21 -2.10 -2.55"]}, "heaped": {"shape": "planar", "raised_atoms": 1, "distances_between_neighbours_ang": [2.87, 2.87, 3.02], "each_atom's_nearest_in_the_slab_ang": ["H 3.80", "H 2.98, H 3.39", "H 2.97"], "heights_over_the_clean_slab's_highest_atom_but_H_ang": [5.07, 3.86, 3.87], "largest_move_of_a_slab_atom_but_H_ang": 0.03, "bader_charge_e": 0.09, "atoms'_Hirshfeld_moments_muB": [-0.5, 0.7, 0.7], "moment_of_the_cell_muB": 1.0, "highest_filled_and_lowest_empty_level_on_the_mesh_from_the_vacuum_eV": [-4.52, -3.57], "binding_within_the_cluster_lifted_off_and_frozen_eV": 4.39, "binding_of_that_frozen_cluster_to_the_slab_eV": 0.4, "distance_to_its_periodic_image_ang": 8.5, "atoms_from_its_middle_ang": ["Bi 1.19 -0.75 0.81", "Bi -1.40 -0.90 -0.41", "Bi 0.20 1.65 -0.40"], "nearest_slab_atoms_ang": ["H 0.20 -0.10 -2.80", "H -3.69 -0.08 -2.76", "H 2.11 3.24 -2.77", "H -1.76 3.25 -2.76"]}}, "lone_adatom": {"binding_against_the_free_atom_eV": {"r²SCAN+rVV10": 0.18, "PBEsol": 0.15, "rev-vdW-DF2": 0.21}, "in_r²SCAN+rVV10": {"each_atom's_nearest_in_the_slab_ang": ["H 3.18, H 3.18, H 3.18"], "heights_over_the_clean_slab's_highest_atom_but_H_ang": [3.74], "largest_move_of_a_slab_atom_but_H_ang": 0.01, "bader_charge_e": 0.05, "atoms'_Hirshfeld_moments_muB": [2.7], "moment_of_the_cell_muB": 3.0, "highest_filled_and_lowest_empty_level_on_the_mesh_from_the_vacuum_eV": [-4.94, -3.65]}}, "free_atom's_unpaired_electrons": {"r²SCAN+rVV10": 3.0, "PBEsol": 3.0, "rev-vdW-DF2": 3.0, "HSE06+D3(BJ)": 3.0}, "clean_slab_in_r²SCAN+rVV10": {"band_edges_from_the_vacuum_on_a_3x3_mesh_through_Gamma_eV": [-4.92, -3.63]}, "other_runs": "Those of the lone adatom, the clean slab and the other references are in this pair's record of two atoms, and each smaller cluster's in its own.", "notes_on_the_results": {"doubts": ["With 1 Bi a reacted structure lies lower in r²SCAN+rVV10, so the intact ones that the energies use are only metastable."]}, "run_times": ["relaxations with a learned potential, and not DFT, 4 runs (75 atoms): 1 to 10 s each on one shared H100.", "search for a cluster's structures on the learned potential PET-MAD-S v1.6.0 (75 atoms): 396 s on 8 vCPUs (AMD EPYC).", "search for a cluster's structures on the learned potential PET-OMat-S v1.0.0 (75 atoms): 430 s on 8 vCPUs (AMD EPYC).", "r²SCAN+rVV10 points of a first look at a cluster, in the DFT code, 6 runs (75 atoms): 68 to 134 s each on 8 vCPUs (AMD EPYC, AMD EPYC 9755, Intel Xeon).", "r²SCAN+rVV10 points of a first look at a cluster (first steps chosen on PET-MAD-S v1.6.0, corrected to them), in the DFT code, 5 runs (75 atoms): 83 to 269 s each on 8 vCPUs (Intel Xeon).", "r²SCAN+rVV10 points of a first look at a cluster (first steps chosen on PET-OMat-S v1.0.0, corrected to them), in the DFT code, 4 runs (75 atoms): 89 to 170 s each on 8 vCPUs (AMD EPYC 9755, Intel Xeon).", "r²SCAN+rVV10 points that relax a cluster, in the DFT code, 5 runs (75 atoms): 35 to 80 s each on 8 vCPUs (AMD EPYC 9755, Intel Xeon).", "r²SCAN+rVV10 points that relax a cluster (first steps chosen on PET-OMat-S v1.0.0, corrected to them), in the DFT code, 2 runs (75 atoms): 101 s each on 8 vCPUs (Intel Xeon).", "r²SCAN+rVV10 points that relax a cluster (first steps chosen on PET-MAD-S v1.6.0, corrected to them), in the DFT code (75 atoms): 115 s on 8 vCPUs (AMD EPYC 9755).", "r²SCAN+rVV10 points that relax a cluster, with the search for lower states, in the DFT code, 4 runs (75 atoms): 349 to 632 s each on 16 vCPUs (Intel Xeon, Intel Xeon 6975P-C, Intel Xeon Platinum 8488C).", "PBEsol points that relax a cluster, with the search for lower states, in the DFT code, 2 runs (75 atoms): 96 to 308 s each on 16 vCPUs (AMD EPYC, Intel Xeon).", "rev-vdW-DF2 points that relax a cluster, with the search for lower states, in the DFT code, 2 runs (75 atoms): 140 to 182 s each on 16 vCPUs (Intel Xeon, Intel Xeon 6975P-C).", "r²SCAN+rVV10 single points of a cluster lifted off its slab, with the search for lower states, in the DFT code, 2 runs (3 atoms): 114 to 191 s each on 8 vCPUs (AMD EPYC)."]}